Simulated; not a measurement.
{"series": "Adsorption of compounds of Al on hydroxylated monoclinic HfO₂(-111), with 2.3 terminal OH and 2.3 bridging OH per nm²", "what_changes": "the ligands", "about": "These values are gathered from the members' own records, and the series may have further members that aren't given here. A pair of members is compared in the methods that have both. The methods disagree on it if two put it in opposite orders, each by more than any stated margin, and it's otherwise too close to tell if one is within that margin. Signs are counted likewise. A percentage is null where the mean size is within the margin. Agreement between methods doesn't show that they're right.", "quantities": [{"quantity": "adsorption energy, in eV", "methods_and_checks": ["Plane-wave PAW DFT, with one adsorbate in a periodic slab's cell. A learned potential proposed the poses, r²SCAN+rVV10 relaxed the best, and the other functionals took its lowest structure, which they relaxed again on metals and left as it was elsewhere, so another form may be lower in them. Each value is for the lowest structure found in which the adsorbate stays whole, counted from the clean slab and the free adsorbate, and is negative for binding. A member that reacted in every start, or in effect in its lowest structure, is missing. Reactions weren't searched for and no barrier was calculated, so a member with no remark on a lower product may be only metastable too. Members can also differ in their cell, as each one's coverage shows, and unlike surfaces in their slab's thickness and in how fully they're ended."], "members": [{"member": "AlCl3", "note": "0.8 per nm²; Cl bonded to the surface's Hf at 2.62 Å; counted from the monomer, though its vapour can be largely dimers; its class is unchecked against measurements", "r²SCAN+rVV10": -3.42, "rev-vdW-DF2": -2.95, "RPBE-D3": -2.66, "HSE06-D3": -3.66, "ωB97M-V": -3.44}, {"member": "AlMeCl2", "note": "0.8 per nm²; Cl bonded to the surface's Hf at 2.58 Å, hydrogen-bonded, with 1 Hf–O bond of the slab opened; counted from the monomer, though its vapour can be largely dimers; its class is unchecked against measurements", "r²SCAN+rVV10": -3.22, "rev-vdW-DF2": -2.74, "RPBE-D3": -2.46, "HSE06-D3": -3.38, "ωB97M-V": -3.26}, {"member": "AlHMe2", "note": "0.8 per nm²; H bonded to the surface's Hf at 2.01 Å, with 1 Hf–O bond of the slab opened; counted from the monomer, though its vapour can be largely dimers; its class is unchecked against measurements", "r²SCAN+rVV10": -2.74, "rev-vdW-DF2": -2.25, "RPBE-D3": -2.06, "HSE06-D3": -2.84, "ωB97M-V": -2.71}, {"member": "AlMe2Cl", "note": "0.8 per nm²; Cl bonded to the surface's Hf at 2.68 Å; counted from the monomer, though its vapour can be largely dimers; its class is unchecked against measurements", "r²SCAN+rVV10": -2.45, "rev-vdW-DF2": -2.07, "RPBE-D3": -1.95, "HSE06-D3": -2.59, "ωB97M-V": -2.46}, {"member": "AlMe3", "note": "0.8 per nm²; C bonded to the surface's Hf at 2.42 Å; counted from the monomer, though its vapour can be largely dimers; its class is unchecked against measurements", "r²SCAN+rVV10": -2.17, "rev-vdW-DF2": -1.65, "RPBE-D3": -1.48, "HSE06-D3": -2.23, "ωB97M-V": -2.16}, {"member": "AlMe2(OiPr)", "note": "0.8 per nm²; O bonded to the surface's Hf at 2.15 Å; counted from the monomer, though its vapour can be largely dimers; its class is unchecked against measurements", "r²SCAN+rVV10": -3.25, "rev-vdW-DF2": -2.63, "RPBE-D3": -2.45, "HSE06-D3": -3.32, "ωB97M-V": -3.3}, {"member": "AlEt3", "note": "0.8 per nm²; Al bonded to the surface's O at 1.83 Å, with 1 O–H bond of the slab opened; counted from the monomer, though its vapour can be largely dimers; its class is unchecked against measurements", "r²SCAN+rVV10": -2.25, "rev-vdW-DF2": -1.83, "RPBE-D3": -1.8, "HSE06-D3": -2.37, "ωB97M-V": -2.28}, {"member": "Al(NMe2)3", "note": "0.8 per nm²; N bonded to the surface's Hf at 2.37 Å; counted from the monomer, though its vapour can be largely dimers; its class is unchecked against measurements", "r²SCAN+rVV10": -3.57, "rev-vdW-DF2": -3.05, "RPBE-D3": -3.03, "HSE06-D3": -3.75, "ωB97M-V": -3.71}], "agreement": {"margin": 0.05, "all methods": {"on_each_member's_sign": {"agree": 8, "disagree": 0}, "on_each_pair's_order": {"agree": 27, "disagree": 0, "too_close_to_tell": 1}}, "rev-vdW-DF2 against r²SCAN+rVV10": {"on_each_member's_sign": {"agree": 8, "disagree": 0}, "on_each_pair's_order": {"agree": 27, "disagree": 0, "too_close_to_tell": 1}, "mean_difference": 0.488, "mean_absolute_difference_as_percent_of_the_mean_size": 16.9, "mean_absolute_difference_in_changes_between_members_as_percent_of_their_mean_size": 12.6}, "RPBE-D3 against r²SCAN+rVV10": {"on_each_member's_sign": {"agree": 8, "disagree": 0}, "on_each_pair's_order": {"agree": 27, "disagree": 0, "too_close_to_tell": 1}, "mean_difference": 0.647, "mean_absolute_difference_as_percent_of_the_mean_size": 22.5, "mean_absolute_difference_in_changes_between_members_as_percent_of_their_mean_size": 23.9}, "HSE06-D3 against r²SCAN+rVV10": {"on_each_member's_sign": {"agree": 8, "disagree": 0}, "on_each_pair's_order": {"agree": 27, "disagree": 0, "too_close_to_tell": 1}, "mean_difference": -0.134, "mean_absolute_difference_as_percent_of_the_mean_size": 4.6, "mean_absolute_difference_in_changes_between_members_as_percent_of_their_mean_size": 10.8}, "ωB97M-V against r²SCAN+rVV10": {"on_each_member's_sign": {"agree": 8, "disagree": 0}, "on_each_pair's_order": {"agree": 27, "disagree": 0, "too_close_to_tell": 1}, "mean_difference": -0.0312, "mean_absolute_difference_as_percent_of_the_mean_size": 1.4, "mean_absolute_difference_in_changes_between_members_as_percent_of_their_mean_size": 8.6}}}]}